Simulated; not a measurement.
{"reaction": "TaF5 + PH3 → Ta(PH2)F4 + HF", "what": "Protolysis in the gas: the PH2 of PH3 takes the place of F on Ta, and that leaves with its H.", "about": "One reaction of two uncharged molecules in the gas. The first is a precursor for atomic layer or chemical vapour deposition, a fragment of one or the product of its earlier exchanges, and the other a co-reactant, etchant, by-product or radical that it may meet. Such reactions run where doses overlap, and are only analogues of those on a surface. The reaction was listed by rule, so the same pair may react faster in another way, and its molecules may never have been made. Each is taken as a monomer, though some, such as BH3 and many of Al's, dimerise. Formulas show which atoms are joined, and no multiple bonds.", "method": {"program": "PySCF 2.15.1, in Gaussian basis sets with density fitting. Elements beyond Kr have scalar-relativistic core potentials, and lighter ones no relativity.", "search": "The learned potential OrbMol-v2 searched each molecule's shapes, conformers and spins. It sought the path from random guesses with the bonds half made, and by drawing the free molecules together, and followed each saddle down on both sides. Isomers of one complex are taken to interconvert freely.", "structures": "The lowest few forms of each molecule and the lowest path's saddles were relaxed in ωB97X-D3(BJ), in def2-TZVP with def2-SVP on C and H. So were that path's intermediates, and the reactants' complex and the deepest one where the potential binds them by over 34 kJ/mol, in one whole spin. That functional also gave the harmonic vibrations (by finite differences), the dipoles, the Mayer bond orders and the Hirshfeld charges, whose free atoms are spherical, spin-restricted Hartree–Fock ones.", "energies": "Single points on those structures in def2-TZVPD, with no counterpoise correction. ωB97M-V is the main method, and each molecule has the spin that is lowest in it. Open shells are unrestricted, and so is a singlet saddle, pair's complex or molecule with a partly filled d shell, where ωB97X-D3(BJ) finds that lower. Those states were tested for stability only in that functional, from which the others start. The d⁰ molecules of Cr, Ru and Os were tested too, unless a doubt says otherwise, but are taken as open shells only where all four functionals prefer that by 8 kJ/mol or more, since exact exchange favours it. Other singlet molecules are restricted and untested. r²SCAN has no exact exchange, and usually puts barriers too low. Spin–orbit coupling is left out, but for the levels of free O, OH and halogen atoms, which are from separate first-order PBE0 runs in our DFT code.", "CCSD(T)": "On restricted Hartree–Fock orbitals with a frozen core, in def2-TZVPP, plus MP2's change on going to def2-QZVPP. It isn't extrapolated to a complete basis. Transition metals' outer s and p shells, and the d shells of Ga to Br and In to I, are correlated in these valence bases with no counterpoise correction, which overbinds their saddles and complexes (by up to 26 kJ/mol, or 39%, in a few tests in MP2).", "thermal_terms": "Ideal gases at 1 bar, of rigid rotors with unscaled harmonic vibrations, each in one conformer. The entropy of modes under about 100 cm⁻¹ is damped by Grimme's formula. All the methods share these terms.", "rates": "Transition-state theory from the free reactants over each saddle, with Eckart's tunnelling. That is in series with their meeting, as hard spheres 5 Å across, and with the products' parting, by detailed balance with such a meeting (or for a single product, with its falling apart at kT/h). They're forward rates, in the limit of high pressure, with any complex in a steady state. An error of 10 kJ/mol changes one eightfold at 300 °C. The shared entropies' error can be tenfold too, and isn't in the spread."}, "known_errors": ["Against measurements on small molecules, ωB97M-V missed three of our five marks. Its reaction enthalpies are off by 7 kJ/mol on average (8%) in 27 cases with no transition metal, which passed, and by 20 (24%) in 14 with one, which missed. Its 16 rates of abstraction are off threefold on average, which passed. Its 12 other rates are off twentyfold, and their changes between like cases by 106%, which missed. The worst are its only two of transition metals: Ti(NMe2)4 with NH3 is ten million times too slow, for no known reason, and Fe(CO)4 with H2, which changes spin, 20,000 times too fast. Its 20 activation energies are off by 7 kJ/mol (42%), which missed. In that order CCSD(T), which lacks that Ti case, is off by 6%, 16%, elevenfold, eightfold and 21%. Four more cases have no calculated rate. Nearly all the rates are of silanes and germanes, and none is of Mo, W, Ru, Rh or Ir, nor of an exchange between centres, a silylation, an addition to an oxo or a transfer of O.", "In 47 random cases with a rate, most of them small, a separate search from other random starts gave one over ten times higher in 1 (2%), by 300,000 times, and over ten times lower in 2.", "DFT refines only the potential's lowest saddle for a stage, unless that fails. "], "molecules": {"TaF5": {"spin": "singlet", "reacting_bonds": ["Ta–F 1.85 Å, order 1.07"], "charges_e": ["Ta +1.04"], "dipole_D": 0.01, "symmetry_number": 6}, "PH3": {"spin": "singlet", "reacting_bonds": ["H–P 1.42 Å, order 0.98"], "dipole_D": 0.72, "symmetry_number": 3}, "Ta(PH2)F4": {"spin": "singlet", "reacting_bonds": ["Ta–P 2.49 Å, order 1.12"], "charges_e": ["Ta +0.87"], "dipole_D": 0.95, "symmetry_number": 1}, "HF": {"spin": "singlet", "reacting_bonds": ["H–F 0.93 Å, order 0.97"], "dipole_D": 1.9, "symmetry_number": 1}}, "reaction_enthalpy_at_298_K_kJ_mol": {"ωB97M-V": 133.2, "PW6B95-D3(BJ)": 126.0, "PBE0-D3(BJ)": 119.8, "r²SCAN-D4": 134.2, "CCSD(T)": 129.5, "range": "14.4 kJ/mol, 11% of their mean size", "signs": "agree"}, "of_which_zero_point_kJ_mol": 1.4, "reaction_entropy_at_298_K_J_mol_K": 7.2, "ωB97M-V_reaction_free_energy_at_1_bar_kJ_mol": {"100 °C": 130.4, "200 °C": 129.3, "300 °C": 128.0, "400 °C": 126.5}, "paths": [{"whole_spin": "singlet", "tries": 192, "path": "The lowest found. A lower one may exist.", "stages": [{"saddle_between": "the reactants' complex and the products' complex, by descents in DFT", "imaginary_mode_cm-1": "617i", "enthalpy_over_the_free_reactants_at_298_K_kJ_mol": {"ωB97M-V": 116.7, "PW6B95-D3(BJ)": 115.5, "PBE0-D3(BJ)": 103.0, "r²SCAN-D4": 104.4, "CCSD(T)": 118.7, "range": "15.7 kJ/mol, 14% of their mean size", "signs": "agree"}, "of_which_zero_point_kJ_mol": 0.8, "entropy_at_298_K_J_mol_K": -148.4, "parting": ["Ta–F 2.19 Å, order 0.42", "H–P 1.74 Å, order 0.46"], "forming": ["Ta–P 2.60 Å, order 0.79", "H–F 1.12 Å, order 0.50"], "charge_on_the_first_reactants_atoms_e": -0.13, "structure_Å": "Ta 0.00 0.00 0.00; F 1.82 -0.11 0.36; F 0.14 1.12 -1.50; F 0.58 -1.62 -1.36; F -0.63 1.35 1.09; F -0.54 -1.36 1.17; P -1.99 -0.94 -1.38; H -0.47 -1.73 -1.73; H -2.62 -0.02 -2.23; H -3.03 -1.51 -0.63"}], "lowest_complexes_found": [{"what": "the reactants' complex", "enthalpy_over_the_free_reactants_at_298_K_kJ_mol": {"ωB97M-V": -56.2, "PW6B95-D3(BJ)": -56.7, "PBE0-D3(BJ)": -58.5, "r²SCAN-D4": -56.5, "range": "2.3 kJ/mol, 4% of their mean size", "signs": "agree"}, "entropy_at_298_K_J_mol_K": -137.3, "parting": ["Ta–F 1.89 Å, order 1.01", "H–P 1.41 Å, order 0.96"], "forming": ["Ta–P 2.74 Å, order 0.45", "H–F 3.21 Å, order 0.00"], "charge_on_the_first_reactants_atoms_e": -0.31}]}], "rates": {"°C": [100, 200, 300, 400], "log10_rate_constant_cm3_per_molecule_and_s": {"ωB97M-V": [-30.5, -26.8, -24.4, -22.6], "PW6B95-D3(BJ)": [-30.3, -26.7, -24.3, -22.5], "PBE0-D3(BJ)": [-28.6, -25.3, -23.1, -21.6], "r²SCAN-D4": [-28.8, -25.5, -23.3, -21.7], "CCSD(T)": [-30.8, -27.0, -24.6, -22.8], "range": [2.2, 1.7, 1.5, 1.2]}, "ωB97M-V_log10_chance_per_collision": [-21.1, -17.5, -15.1, -13.4], "ωB97M-V_limited_at_300_°C_by": "a saddle", "ωB97M-V_tunnelling_factor_at_the_highest_saddle": [1.0, 1.0, 1.0, 1.0]}, "run_times": ["search over shapes, conformers and spins, with the learned potential OrbMol-v2, 4 runs (2 to 8 atoms): 12 to 23 s each on 4 vCPUs (AMD EPYC, Intel Xeon).", "ωB97X-D3(BJ) relaxations and vibrations, and single points in four functionals, in PySCF, 2 runs (6 to 8 atoms): 149 to 457 s each on 8 vCPUs (AMD EPYC).", "ωB97X-D3(BJ) relaxations and vibrations, and single points in four functionals, in PySCF, 2 runs (2 to 4 atoms): 10 to 21 s each on 4 vCPUs (AMD EPYC).", "search for a reaction's path, with the learned potential OrbMol-v2, 2 runs (10 atoms): 145 to 300 s each on 16 vCPUs (AMD EPYC, Intel Xeon).", "ωB97X-D3(BJ) saddle search and vibrations, and single points in four functionals, in PySCF (10 atoms): 1,680 s on 8 vCPUs (AMD EPYC).", "ωB97X-D3(BJ) relaxation of a complex, its vibrations, and single points in four functionals, in PySCF (10 atoms): 455 s on 8 vCPUs (Intel Xeon).", "CCSD(T) in a triple-zeta basis, and MP2 in that and a quadruple-zeta one, in PySCF, 2 runs (8 to 10 atoms): 963 to 1,209 s each on 16 vCPUs (AMD EPYC, Intel Xeon).", "CCSD(T) in a triple-zeta basis, and MP2 in that and a quadruple-zeta one, in PySCF (6 atoms): 641 s on 8 vCPUs (AMD EPYC).", "CCSD(T) in a triple-zeta basis, and MP2 in that and a quadruple-zeta one, in PySCF, 2 runs (2 to 4 atoms): 4 to 7 s each on 4 vCPUs (AMD EPYC)."]}